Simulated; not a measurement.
{"formula": "Mn3Pd12Si", "space_group": "P4/mmm", "property": "Bader charges", "method": {"name": "r²SCAN, with Bader's analysis of the density", "program": "our DFT code", "known_error": "In our tests on over 100 crystals, our DFT code's and VASP's mean charges of an element differed by 0.01 e in the median, and by about 0.3 e at most, in perchlorates, where our DFT code's match a calculation with all the electrons."}, "notes": ["Sites are numbered by element in the order of the structure's list, and are given only where an element's atoms differ by 0.05 e or more.", "A Bader charge is not an oxidation state: in a salt it's usually smaller, and in an alloy it also counts how the atoms share the space.", "Our own script averages the atoms' charges, and gives any maximum of the density on a bond between two like atoms of a non-metal or metalloid to those atoms.", "Electrons between the atoms, as in an electride, count as an atom's unless the density has a maximum there.", "The remaining notes are on the crystal's structure and ground state.", "r²SCAN can give a metal moments that are too large, or that the real one lacks, and can choose the wrong order."], "caution": "The crystal's structure or ground state is in some doubt; see the notes after the results.", "structure": {"cell": {"a": 3.905, "c": 15.399}, "sites": [["Mn", "1a", 0, 0, 0], ["Mn", "2g", 0, 0, 0.2525], ["Pd", "1c", 0.5, 0.5, 0], ["Pd", "1d", 0.5, 0.5, 0.5], ["Pd", "2h", 0.5, 0.5, 0.2536], ["Pd", "4i", 0, 0.5, 0.1264], ["Pd", "4i", 0, 0.5, 0.3813], ["Si", "1b", 0, 0, 0.5]], "relaxed_in": "r²SCAN", "starting_structure": "a guess, made by putting other elements into a known structure and scaling its cell"}, "values": {"mean_charges_e": {"Mn": 0.97, "Pd": -0.29, "Si": 0.64}, "charges_of_unlike_sites_e": {"Pd1": -0.32, "Pd2": -0.16, "Pd3": -0.33, "Pd4": -0.33, "Pd5": -0.27}, "mean_basin_volumes_Å3": {"Mn": 10.9, "Pd": 15.8, "Si": 12.1}}, "ground_state": {"method": "r²SCAN", "program": "our DFT code", "energy_above_hull_meV_per_atom": 61, "magnetic_order": "ferromagnetic", "kind_of_order_is_decided_in_this_method": false}, "notes_on_the_results": {"notes": ["The remaining notes are on the crystal's structure and ground state.", "The magnetic order is undecided, since the lowest states are too close to rank with confidence."]}, "run_times": {"this_property": ["Our DFT code, r²SCAN single point with Bader charges (16 atoms, 1,152 k-points, spin-polarised): 2.1 min on 16 vCPUs (Intel Xeon)."]}}